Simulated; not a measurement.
{"formula": "Y3Sc2Sn3", "space_group": "P6_3/mcm", "property": "plasma frequency and Fermi velocity", "method": {"name": "r²SCAN", "program": "The DFT code and BoltzTraP2 26.3.1", "known_error": "In our tests on 28 metals, its plasma frequencies missed the measured ones by 13% in the median and were mostly too high, most of all in the magnets Fe and FeSn, at 1.7 and 2.6 times the measured."}, "notes": ["BoltzTraP2 interpolated the bands from 720 irreducible k-points. The sums over the Fermi surface are at 300 K, without spin–orbit coupling. The plasma frequency is Drude's, unscreened. All electrons are taken to have one mean free path λ, which isn't calculated. Correlations that make electrons heavier are left out.", "These are the figures of the magnetic order that is given, and can change much with that order."], "caution": "The crystal's structure or ground state is in some doubt; see the notes after the results.", "structure": {"cell": {"a": 8.784, "c": 6.296}, "sites": [["Y", "6g", 0.2413, 0, 0.25], ["Sc", "4d", "1/3", "2/3", 0], ["Sn", "6g", 0.6007, 0, 0.25]], "relaxed_in": "r²SCAN", "starting_structure": "a guess, made by putting other elements into another crystal's structure, and relaxing or resizing it with learned potentials"}, "values": {"plasma_frequency_eV": 1.71, "rms_fermi_velocity_1e5_m_per_s": 2.51, "resistivity_times_mean_free_path_1e-16_ohm_m2": 46.1, "lowest_plasma_frequency_eV": 1.68, "highest_plasma_frequency_eV": 1.77, "resistivity_times_mean_free_path_along_best_axis_1e-16_ohm_m2": 39.7, "resistivity_times_mean_free_path_along_worst_axis_1e-16_ohm_m2": 50.2, "spin_polarisation_of_current_percent": 57}, "ground_state": {"method": "r²SCAN", "program": "dft", "energy_above_hull_meV_per_atom": 0, "magnetic_order": "ferromagnetic", "kind_of_order_is_decided_in_this_method": false}, "notes_on_the_results": {"notes": ["The plasma frequency is 1.68 eV in the ab plane and 1.77 along c, with a root mean square of 1.71.", "The resistivity times λ is 50.2 × 10⁻¹⁶ Ω m² in the ab plane and 39.7 along c, with a harmonic mean of 46.1.", "The mean plasma frequency is 1.51 eV for the majority spin and 0.79 eV for the minority spin, which add in squares. In these sums the two spins have 0.28 and 0.19 states per eV and atom, with root-mean-square velocities of 2.89 and 1.83 × 10⁵ m/s. With one relaxation time, the current's spin polarisation is 57%, in favour of the majority spin.", "The remaining notes are on the crystal's structure and ground state.", "The magnetic order is undecided, since the lowest states are too close to rank with confidence. DFT often gives a metal weak moments that the real one lacks, so this one's may not be real."]}, "run_times": {"this_property": ["r²SCAN single point with band energies, 9 runs (16 atoms, 288 k-points, spin-polarised): from 41 s (bands at 30 k-points) to 2.4 min (bands at 720 k-points) on 16 vCPUs (AMD EPYC), summing to 13 min.", "BoltzTraP2, band interpolation and Boltzmann transport, 5 runs (16 atoms): from 3 s (15 bands, 30 irreducible k-points) to 8 s (16 bands, 720 irreducible k-points) on 4 vCPUs (AMD EPYC), summing to 21 s.", "Together these used 3.6 vCPU-hours."]}}